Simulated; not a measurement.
{"formula": "Ra2InSbO6", "space_group": "Fm-3m", "property": "band gap", "method": {"name": "HSE06, without phonons or spin–orbit coupling, but for the values that name the coupling", "program": "dft", "known_error": "In our tests on 31 oxides and halides of Zn, Cd, Ga, In, Ge, Sn or Sb, HSE06's gap was nearly always narrower than the measured one, by 0.55 eV on average."}, "notes": ["The change that spin–orbit coupling makes to the gap is from HSE06 made self-consistent with it.", "The remaining notes are on the crystal's structure and ground state.", "Nearly all the compounds of Ra from which the hull is built are copies of like elements' compounds, so a missing competing phase is likelier than usual."], "values": {"band_gap_eV": 2.18, "gap_type": "direct", "valence_top_at": "Γ", "conduction_bottom_at": "Γ", "least_direct_gap_eV": 2.18, "band_gap_with_spin_orbit_eV": 2.18, "least_direct_gap_with_spin_orbit_eV": 2.18}, "structure": {"cell": {"a": 8.392}, "sites": [["Ra", "8c", 0.25, 0.25, 0.25], ["In", "4a", 0, 0, 0], ["Sb", "4b", 0.5, 0.5, 0.5], ["O", "24e", 0.2607, 0, 0]], "relaxed_in": "r²SCAN", "starting_structure": "a guess, made by putting other elements into another crystal's structure, with its cell estimated from like compounds, by learned potentials and a fit to DFT's volumes"}, "ground_state": {"method": "r²SCAN", "program": "dft", "energy_above_hull_meV_per_atom": 0, "band_gap_eV": 1.23, "band_gap_with_spin_orbit_eV": 1.23, "magnetic_order": "none"}, "run_times": {"this_property": ["HSE06 single point with band energies (10 atoms, 5×5×5 k-mesh, bands at 3 k-points): 27 s on 16 vCPUs (Intel Xeon).", "HSE06 single point (10 atoms, 3×3×3 k-mesh): 8 s on 16 vCPUs (Intel Xeon).", "HSE06+SOC single point (10 atoms, 3×3×3 k-mesh): 2.6 min on 16 vCPUs (Intel Xeon).", "Together these used 51 vCPU-minutes."]}}